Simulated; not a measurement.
{"material": "P6/mmm NdGa₂(10-12) on Fm-3m SrSe(100)", "family": "metals on semiconductors and insulators", "design": {"substrate": "SrSe", "film": "NdGa2", "fit": 1}, "method": "One abrupt interface between two stoichiometric slabs in vacuum, at 0 K, with the film strained to the substrate. Indices are on the axes of each space group's standard setting. Each crystal was relaxed beforehand in r²SCAN+rVV10 in VASP. The learned potential PET-MAD ranked its faces and endings, and with D3 chose the arrangement, and but for magnetic metals and some other magnets set the film's thinning and inner displacements and each slab's far face, which DFT holds as they are. r²SCAN+rVV10 in our DFT code (PAW, 480 eV, dipole correction) relaxed up to 6 Å on each side of the interface, and the same atoms of each slab alone, for up to three pairs of endings. The values are those of the pair with the highest work of separation less the cost of its two cuts, which is the potential's less what the bare slabs gain in DFT. Band edges are those of the unstrained bulk crystals in HSE06, plus any spin–orbit shift from r²SCAN in VASP, lined up by the atoms' potentials in each slab's middle, and followed to the interface along any field there.", "check_against_measurements": {"summary": "The barriers were compared with published measurements on 249 pairs, whatever face was measured and with a pair's two barriers related by its measured gap, and were 0.45 eV off for electrons and 0.53 for holes (root mean square), with the largest misses on wide gaps. Their differences between two substrates under one metal beat predicting none, though for electrons only narrowly without the gaps of over 5 eV, but those between two metals on one substrate didn't: they were 0.44 eV off against 0.38, though 70% of those measured at 0.2 eV or more had the right sign. The works were compared with those of 62 pairs, mostly from liquid drops on ceramics or glass and then raised by 28% (the median by which the solid metals' calculated surface energies exceed their liquids' measured surface tensions), and were 0.76 J/m² too high on average, most of all on nitrides, SiC and diamond, and their differences were worse than predicting none (1.04 against 0.54 J/m²). The dipole is unchecked. Where two metals' barriers were calculated to differ by 0.65 eV or more, the measured difference was typically a third of that, so a ranking of metals is the calculation's, and may not hold in real contacts. The 25 electron barriers that were calculated at 0.6 eV or less, with 1.5 eV or more for holes, were 0.5 eV too low on average. About a fifth of the library was added after this comparison: most of its magnets, ordered alloys and semimetals, every crystal of over 24 atoms, and those with Pr, Nd or a noble gas. Eleven electron barriers with those metals, seven of them Cr's, were then 0.77 eV off, or 0.43 without Cr on BN, which was 2.2 eV too low. Three more were stopped unfinished.", "properties": {"electron barrier": {"bar": "missed, with an error in a change of substrate of 0.63 eV, against a bar of 0.40 and 1.31 for predicting no change", "least_change_taken_as_resolved": "0.65 eV"}, "hole barrier": {"bar": "missed, with an error in a change of substrate of 0.80 eV, against a bar of 0.40 and 1.71 for predicting no change", "least_change_taken_as_resolved": "0.8 eV"}}, "failed": {"a barrier's change between two metals on one substrate": "an error of 0.44 eV, against a bar of 0.40 and 0.38 for predicting no change", "work of separation": "an error in a change of 1.04 J/m², against a bar of 0.45 and 0.54 for predicting no change"}}, "known_limit": "Against measurements of liquid metals on crystals with a gap, this method's works of separation did worse than predicting no change. They are those of ideal, clean faces, and can be many times the measured ones, above all on diamond, SiC and nitrides. Our DFT code often warns that a k-mesh, which is shifted off Γ, lacks the crystal's symmetry. For 107 bulk crystals with that warning, the HSE06 gaps were within 0.1 eV of VASP's. Its effect on the slabs is untested.", "warnings": ["The 4f electrons of Nd are held in the core, as for a trivalent atom, by pslibrary's PAW files with an added f projector that was set by agreement with VASP.", "Nothing tests how far the two crystals would react in time, or whether this interface could be grown. Other faces, endings or oxygen contents can give very different values."], "caution": "Some of these results are doubtful; see the notes after them.", "substrate": {"formula": "SrSe", "space_group": "Fm-3m", "lattice_lengths_A": [6.251, 6.251, 6.251], "face": "(100)", "cells_in_the_ending": 1, "outer_planes_before_relaxing": "SrSe, SrSe at 3.1 Å", "on_the_relaxed_bare_face": "each element's outermost atom lies at a depth of 0.0 Å for Se and 0.1 Å for Sr", "hse06_gap_eV": 2.94, "r2scan_rvv10_gap_without_spin_orbit_coupling_eV": 2.6, "spin_orbit_coupling_included": true, "bare_ionisation_energy_eV": 4.91, "bare_electron_affinity_eV": 1.97}, "film": {"formula": "NdGa2", "space_group": "P6/mmm", "lattice_lengths_A": [4.232, 4.232, 4.293], "face": "(10-12)", "cells_in_the_ending": 1, "outer_planes_before_relaxing": "Ga, Ga at 0.6 Å, Nd at 1.2 Å, Ga at 1.9 Å", "on_the_relaxed_bare_face": "each element's outermost atom lies at a depth of 0.0 Å for Ga and 0.7 Å for Nd", "note": "The lattice lengths are the unstrained crystal's, and the bare levels the strained film's.", "bare_work_function_eV": 4.01}, "fit": "1 cell of NdGa₂(10-12) on 2 of SrSe(100), with [1-210] along [011], in 39.1 Å² and 45 atoms; the film is strained by +4.5% and +4.1% in the plane and −3.0% along its normal", "values": {"electron_barrier_eV": 0.89, "hole_barrier_eV": 2.05, "work_of_separation_J_per_m2": 0.98, "shortest_distance_across_A": 2.67, "interface_dipole_eV": 1.15}, "standard_errors": {}, "definitions": {"electron_barrier_eV": "The substrate's conduction edge less the Fermi level.", "hole_barrier_eV": "The Fermi level less the substrate's valence edge.", "work_of_separation_J_per_m2": "The energy to part the interface into two relaxed slabs, with the film still strained.", "shortest_distance_across_A": "The shortest distance between an atom of the substrate and one of the film.", "interface_dipole_eV": "How far joining raises the film's levels against the substrate's, from where a common vacuum level puts them."}, "search": ["the learned potential PET-MAD, with D3's dispersion, relaxed 32 placings of 2 pairs of endings, and has a work of separation of 0.88 J/m² for this one", "SrSe ends, before relaxing and in one cell of its face, in SrSe, SrSe at 3.1 Å", "NdGa₂ ends, before relaxing and in one cell of its face, in Ga, Ga at 0.6 Å, Nd at 1.2 Å, Ga at 1.9 Å", "the potential has no spin, and was given La in place of Nd"], "other_endings": ["in the same DFT with NdGa₂ ending in Nd, Ga at 0.6 Å, Ga at 1.2 Å, Nd at 1.9 Å, which ranks 0.18 J/m² behind: electron barrier 0.57 eV, hole barrier 2.37 eV, dipole +0.25 eV and work of separation 0.81 J/m², with a bare work function of 2.80 eV for NdGa₂ and Nd–Se nearest across (its joined cell's furthest atom, of Ga, moved 0.47 Å)"], "bonding": "shortest distance across 2.67 Å (Ga–Se, the film's atom first); contacts within 1.17 times their covalent radii and 0.7 Å of both atoms' shortest: Ga–Se 2.6 per nm² at 2.67 Å, Nd–Se 2.6 per nm² at 2.96 Å, Ga–Sr 2.6 per nm² at 3.03 Å", "structure": {"cell_A": [[4.42, 0.0, 0.0], [0.0, 8.84, 0.0], [0.0, 0.0, 43.2]], "symbols": "Sr Se Sr Se Sr Se Sr Se Sr Se Sr Se Sr Se Sr Se Sr Se Sr Se Sr Se Sr Se Nd Ga Ga Nd Ga Ga Nd Ga Ga Nd Ga Ga Nd Ga Ga Nd Ga Ga Nd Ga Ga", "substrate_atoms": 24, "positions_from_the_learned_potential_A": [[2.21, 2.21, 6.94], [0.0, 0.0, 6.86], [0.0, 0.0, 9.98], [2.21, 2.21, 10.01], [2.21, 2.21, 13.12], [0.0, 0.0, 13.12], [0.0, 0.0, 16.24], [2.21, 2.21, 16.24], [2.21, 2.17, 19.34], [4.42, 8.83, 19.47], [0.0, 8.83, 22.79], [2.21, 2.21, 22.44], [2.21, 6.63, 6.94], [0.0, 4.42, 6.86], [0.0, 4.43, 9.98], [2.21, 6.63, 10.01], [2.21, 6.63, 13.12], [0.0, 4.42, 13.12], [0.0, 4.42, 16.24], [2.21, 6.63, 16.24], [2.21, 6.66, 19.35], [0.0, 4.42, 19.3], [4.42, 4.45, 22.31], [2.21, 6.66, 22.5], [2.22, 5.54, 36.34], [2.22, 0.02, 35.73], [0.01, 7.52, 35.57], [0.01, 1.94, 34.83], [0.01, 5.2, 34.28], [2.22, 4.14, 33.54], [2.23, 7.42, 32.85], [2.22, 1.81, 32.52], [0.01, 0.85, 31.71], [0.02, 4.13, 31.08], [0.02, 7.43, 30.53], [2.23, 6.38, 29.84], [2.23, 0.91, 29.24], [2.22, 4.03, 28.79], [0.01, 3.25, 27.71], [0.02, 6.57, 27.53], [0.01, 0.79, 26.7], [2.22, 8.42, 26.24], [2.22, 2.73, 25.43], [2.22, 6.03, 25.16], [0.01, 4.66, 25.34]], "relaxed_positions_A": [[2.21, 2.21, 6.94], [0.0, 0.0, 6.86], [0.0, 0.0, 9.98], [2.21, 2.21, 10.01], [2.21, 2.21, 13.12], [0.0, 0.0, 13.12], [0.0, 0.0, 16.24], [2.21, 2.21, 16.24], [2.21, 2.14, 19.37], [4.42, 8.82, 19.46], [0.0, 8.79, 22.96], [2.21, 2.18, 22.49], [2.21, 6.63, 6.94], [0.0, 4.42, 6.86], [0.0, 4.43, 9.98], [2.21, 6.63, 10.01], [2.21, 6.63, 13.12], [0.0, 4.42, 13.12], [0.0, 4.42, 16.24], [2.21, 6.63, 16.24], [2.21, 6.66, 19.36], [0.0, 4.4, 19.3], [4.42, 4.41, 22.29], [2.21, 6.62, 22.51], [2.22, 5.6, 36.21], [2.22, 0.08, 35.61], [0.01, 7.58, 35.44], [0.01, 2.0, 34.71], [0.01, 5.26, 34.15], [2.22, 4.2, 33.41], [2.22, 7.48, 32.73], [2.22, 1.87, 32.39], [0.0, 0.91, 31.58], [0.01, 4.19, 30.95], [0.01, 7.49, 30.4], [2.22, 6.44, 29.72], [2.22, 0.94, 29.16], [2.22, 4.08, 28.74], [0.01, 3.26, 27.69], [0.01, 6.63, 27.48], [0.01, 0.81, 26.82], [2.22, 8.54, 26.08], [2.22, 2.77, 25.4], [2.22, 6.1, 25.13], [0.01, 4.68, 25.31]], "largest_force_eV_per_A": 0.032}, "notes_on_the_results": {"warnings": ["The joined cell has rearranged, moving an atom of Ga in NdGa₂ by 1.2 Å, and another search could end elsewhere."]}, "run_times": ["structure search with the learned potential PET-MAD and D3 (45 atoms): 78 s on 16 vCPUs (AMD EPYC).", "r²SCAN+rVV10 potentials and edges of a bulk crystal in our DFT code (2 atoms): 7 s on 16 vCPUs (Intel Xeon).", "HSE06 band edges of a bulk crystal in our DFT code (2 atoms): 6 s on 16 vCPUs (AMD EPYC).", "r²SCAN+rVV10 relaxation of a slab in our DFT code, 5 runs (21 to 45 atoms): 32 to 100 s each on 16 vCPUs (AMD EPYC).", "r²SCAN+rVV10 single point of a slab in our DFT code, 5 runs (21 to 45 atoms): 27 to 118 s each on 16 vCPUs (AMD EPYC)."]}